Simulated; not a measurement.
{"reaction": "Pt(CH2CHCH2)2 + HCOOH → Pt(CH2CHCH2)(HCOO) + CH3CHCH2", "what": "Protolysis in the gas: the HCOO of HCOOH takes the place of CH2CHCH2 on Pt, and that leaves with its H.", "abbreviations": {"CH2CHCH2": "allyl", "HCOO": "formate"}, "about": "One reaction of two uncharged molecules in the gas. The first is a precursor for atomic layer or chemical vapour deposition, a fragment of one or the product of its earlier exchanges, and the other a co-reactant, etchant, by-product or radical that it may meet. Such reactions run where doses overlap, and are only analogues of those on a surface. The reaction was listed by rule, so the same pair may react faster in another way, and its molecules may never have been made. Each is taken as a monomer, though some, such as BH3 and many of Al's, dimerise. Formulas show which atoms are joined, and no multiple bonds.", "method": {"program": "PySCF 2.15.1, in Gaussian basis sets with density fitting. Elements beyond Kr have scalar-relativistic core potentials, and lighter ones no relativity.", "search": "The learned potential OrbMol-v2 searched each molecule's shapes, conformers and spins. It sought the path from random guesses with the bonds half made, and by drawing the free molecules together, and followed each saddle down on both sides. Isomers of one complex are taken to interconvert freely.", "structures": "The lowest few forms of each molecule and the lowest path's saddles were relaxed in ωB97X-D3(BJ), in def2-TZVP with def2-SVP on C and H. So were that path's intermediates, and the reactants' complex and the deepest one where the potential binds them by over 34 kJ/mol, in one whole spin. That functional also gave the harmonic vibrations (by finite differences), the dipoles, the Mayer bond orders and the Hirshfeld charges, whose free atoms are spherical, spin-restricted Hartree–Fock ones.", "energies": "Single points on those structures in def2-TZVPD, with no counterpoise correction. ωB97M-V is the main method, and each molecule has the spin that is lowest in it. Open shells are unrestricted, and so is a singlet saddle, pair's complex or molecule with a partly filled d shell, where ωB97X-D3(BJ) finds that lower. Those states were tested for stability only in that functional, from which the others start. The d⁰ molecules of Cr, Ru and Os were tested too, unless a doubt says otherwise, but are taken as open shells only where all four functionals prefer that by 8 kJ/mol or more, since exact exchange favours it. Other singlet molecules are restricted and untested. r²SCAN has no exact exchange, and usually puts barriers too low. Spin–orbit coupling is left out, but for the levels of free O, OH and halogen atoms, which are from separate first-order PBE0 runs in our DFT code.", "CCSD(T)": "On restricted Hartree–Fock orbitals with a frozen core, in def2-TZVPP, plus MP2's change on going to def2-QZVPP. It isn't extrapolated to a complete basis. Transition metals' outer s and p shells, and the d shells of Ga to Br and In to I, are correlated in these valence bases with no counterpoise correction, which overbinds their saddles and complexes (by up to 26 kJ/mol, or 39%, in a few tests in MP2).", "thermal_terms": "Ideal gases at 1 bar, of rigid rotors with unscaled harmonic vibrations, each in one conformer. The entropy of modes under about 100 cm⁻¹ is damped by Grimme's formula. All the methods share these terms.", "rates": "Transition-state theory from the free reactants over each saddle, with Eckart's tunnelling. That is in series with their meeting, as hard spheres 5 Å across, and with the products' parting, by detailed balance with such a meeting (or for a single product, with its falling apart at kT/h). They're forward rates, in the limit of high pressure, with any complex in a steady state. An error of 10 kJ/mol changes one eightfold at 300 °C. The shared entropies' error can be tenfold too, and isn't in the spread."}, "known_errors": ["Against measurements on small molecules, ωB97M-V missed three of our five marks. Its reaction enthalpies are off by 7 kJ/mol on average (8%) in 27 cases with no transition metal, which passed, and by 20 (24%) in 14 with one, which missed. Its 16 rates of abstraction are off threefold on average, which passed. Its 12 other rates are off twentyfold, and their changes between like cases by 106%, which missed. The worst are its only two of transition metals: Ti(NMe2)4 with NH3 is ten million times too slow, for no known reason, and Fe(CO)4 with H2, which changes spin, 20,000 times too fast. Its 20 activation energies are off by 7 kJ/mol (42%), which missed. In that order CCSD(T), which lacks that Ti case, is off by 6%, 16%, elevenfold, eightfold and 21%. Four more cases have no calculated rate. Nearly all the rates are of silanes and germanes, and none is of Mo, W, Ru, Rh or Ir, nor of an exchange between centres, a silylation, an addition to an oxo or a transfer of O.", "In 47 random cases with a rate, most of them small, a separate search from other random starts gave one over ten times higher in 1 (2%), by 300,000 times, and over ten times lower in 2.", "DFT refines only the potential's lowest saddle for a stage, unless that fails. "], "molecules": {"Pt(CH2CHCH2)2": {"spin": "singlet", "reacting_bonds": ["Pt–C 2.11 Å, order 0.43; summed over that group's 3 donor atoms, 1.77"], "charges_e": ["Pt +0.27"], "dipole_D": 0.32, "symmetry_number": 2}, "HCOOH": {"spin": "singlet", "reacting_bonds": ["H–O 0.97 Å, order 0.95"], "dipole_D": 1.52, "symmetry_number": 1}, "Pt(CH2CHCH2)(HCOO)": {"spin": "singlet", "reacting_bonds": ["Pt–O 2.16 Å, order 0.39; summed over that group's 2 donor atoms, 0.79"], "charges_e": ["Pt +0.33"], "dipole_D": 2.29, "symmetry_number": 1}, "CH3CHCH2": {"spin": "singlet", "reacting_bonds": ["H–C 1.10 Å, order 0.96"], "dipole_D": 0.39, "symmetry_number": 1}}, "reaction_enthalpy_at_298_K_kJ_mol": {"ωB97M-V": -7.0, "PW6B95-D3(BJ)": -7.3, "PBE0-D3(BJ)": 4.5, "r²SCAN-D4": -7.4, "CCSD(T)": -3.4, "range": "11.9 kJ/mol, of values near zero", "signs": "differ"}, "of_which_zero_point_kJ_mol": -1.2, "reaction_entropy_at_298_K_J_mol_K": 17.9, "ωB97M-V_reaction_free_energy_at_1_bar_kJ_mol": {"100 °C": -13.6, "200 °C": -15.3, "300 °C": -16.8, "400 °C": -18.3}, "paths": [{"whole_spin": "singlet", "tries": 224, "path": "The lowest found. A lower one may exist.", "stages": [{"saddle_between": "the reactants' complex and the products' complex, by descents on the potential, whose saddle is like this one", "imaginary_mode_cm-1": "1208i", "enthalpy_over_the_free_reactants_at_298_K_kJ_mol": {"ωB97M-V": 53.5, "PW6B95-D3(BJ)": 55.3, "PBE0-D3(BJ)": 41.8, "r²SCAN-D4": 26.9, "range": "28.4 kJ/mol, 64% of their mean size", "signs": "agree"}, "of_which_zero_point_kJ_mol": -9.3, "entropy_at_298_K_J_mol_K": -164.0, "parting": ["Pt–C 2.14 Å, order 0.62; summed over that group's 3 donor atoms, 0.87", "H–O 1.18 Å, order 0.50"], "forming": ["Pt–O 2.14 Å, order 0.32; summed over that group's 2 donor atoms, 0.35", "H–C 1.48 Å, order 0.46"], "charge_on_the_first_reactants_atoms_e": 0.09, "structure_Å": "Pt 0.00 0.00 0.00; C -0.73 2.00 0.16; H -1.19 2.34 -0.78; H 0.13 2.61 0.48; C -1.64 1.64 1.20; H -1.20 1.52 2.20; C -2.99 1.33 1.07; H -3.53 1.78 0.22; H -3.58 1.18 1.97; C 1.59 0.08 1.31; H 1.46 0.55 2.29; H 2.48 0.43 0.76; C 1.17 -1.30 1.16; H 0.64 -1.80 1.98; C 1.15 -1.84 -0.14; H 0.65 -2.79 -0.31; H 1.93 -1.58 -0.87; O -1.41 -0.42 -1.56; C -2.51 -0.96 -1.34; H -2.96 -1.54 -2.16; O -3.19 -0.93 -0.26; H -2.96 0.00 0.43"}], "lowest_complexes_found": [{"what": "the products' complex", "enthalpy_over_the_free_reactants_at_298_K_kJ_mol": {"ωB97M-V": -61.1, "PW6B95-D3(BJ)": -54.2, "PBE0-D3(BJ)": -56.6, "r²SCAN-D4": -71.0, "range": "16.8 kJ/mol, 28% of their mean size", "signs": "agree"}, "entropy_at_298_K_J_mol_K": -149.2, "parting": ["Pt–C 2.18 Å, order 0.58; summed over that group's 3 donor atoms, 1.11", "H–O 4.81 Å, order 0.00"], "forming": ["Pt–O 2.09 Å, order 0.44; summed over that group's 2 donor atoms, 0.56", "H–C 1.10 Å, order 0.96"], "charge_on_the_first_reactants_atoms_e": 0.42}, {"what": "the reactants' complex", "enthalpy_over_the_free_reactants_at_298_K_kJ_mol": {"ωB97M-V": -30.1, "PW6B95-D3(BJ)": -28.2, "PBE0-D3(BJ)": -32.0, "r²SCAN-D4": -33.5, "range": "5.3 kJ/mol, 17% of their mean size", "signs": "agree"}, "entropy_at_298_K_J_mol_K": -138.1, "parting": ["Pt–C 2.12 Å, order 0.43; summed over that group's 3 donor atoms, 1.77", "H–O 0.99 Å, order 0.86"], "forming": ["Pt–O 3.35 Å, order 0.00", "H–C 2.67 Å, order 0.00"], "charge_on_the_first_reactants_atoms_e": 0.07}]}], "rates": {"°C": [100, 200, 300, 400], "log10_rate_constant_cm3_per_molecule_and_s": {"ωB97M-V": [-22.1, -20.6, -19.5, -18.7], "PW6B95-D3(BJ)": [-22.3, -20.8, -19.7, -18.9], "PBE0-D3(BJ)": [-20.5, -19.3, -18.4, -17.8], "r²SCAN-D4": [-18.4, -17.6, -17.1, -16.7], "range": [3.9, 3.2, 2.6, 2.2]}, "ωB97M-V_log10_chance_per_collision": [-12.6, -11.2, -10.1, -9.4], "ωB97M-V_limited_at_300_°C_by": "a saddle", "ωB97M-V_tunnelling_factor_at_the_highest_saddle": [2.8, 1.9, 1.5, 1.4]}, "doubts": ["Some of these results are doubtful; see the notes after them."], "notes_on_the_results": {"doubts": ["On the potential the singlet saddle's descent towards the reactants stops in a strained form, about 42 kJ/mol over them. The way between the two wasn't sought, so the barrier may be higher."]}, "run_times": ["search over shapes, conformers and spins, with the learned potential OrbMol-v2, 4 runs (5 to 17 atoms): 21 to 99 s each on 4 vCPUs (AMD EPYC).", "ωB97X-D3(BJ) relaxations and vibrations, and single points in four functionals, in PySCF, 2 runs (13 to 17 atoms): 659 to 759 s each on 8 vCPUs (AMD EPYC).", "ωB97X-D3(BJ) relaxations and vibrations, and single points in four functionals, in PySCF, 2 runs (5 to 9 atoms): 63 to 117 s each on 4 vCPUs (AMD EPYC).", "search for a reaction's path, with the learned potential OrbMol-v2, 2 runs (22 atoms): 1,368 to 1,434 s each on 16 vCPUs (AMD EPYC).", "ωB97X-D3(BJ) saddle search and vibrations, and single points in four functionals, in PySCF (22 atoms): 1,608 s on 8 vCPUs (AMD EPYC).", "ωB97X-D3(BJ) relaxation of a complex, its vibrations, and single points in four functionals, in PySCF, 2 runs (22 atoms): 2,572 to 3,071 s each on 8 vCPUs (AMD EPYC, Intel Xeon).", "CCSD(T) in a triple-zeta basis, and MP2 in that and a quadruple-zeta one, in PySCF (17 atoms): 2,247 s on 32 vCPUs (Intel Xeon).", "CCSD(T) in a triple-zeta basis, and MP2 in that and a quadruple-zeta one, in PySCF, 2 runs (5 to 9 atoms): 26 to 78 s each on 4 vCPUs (AMD EPYC, Intel Xeon).", "CCSD(T) in a triple-zeta basis, and MP2 in that and a quadruple-zeta one, in PySCF (13 atoms): 1,875 s on 16 vCPUs (AMD EPYC)."]}